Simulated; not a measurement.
{"formula": "Al2VO4(OH)3", "space_group": "C2/m", "property": "effective masses", "method": {"name": "r²SCAN without spin–orbit coupling or phonons, as the bare bands' conductivity masses, averaged over each edge's carriers at 300 K", "program": "The DFT code and BoltzTraP2 26.3.1"}, "notes": ["A carrier's mass is the harmonic mean over directions.", "The distance to the next band is the least at one k-point, among the states within 0.1 eV of the edge.", "Coordinates of k are in the reciprocal axes of the conventional cell.", "The remaining notes are on the crystal's structure and ground state.", "In our tests on thirteen oxides of pentavalent V, the gap in r²SCAN was from 13% narrower than the measured one to 30% wider, and more often wider."], "caution": "Some of these results are doubtful; see the notes after them.", "structure": {"cell": {"a": 13.687, "b": 8.287, "c": 5.25, "beta": 112.7}, "sites": [["Al", "4g", 0, 0.1912, 0], ["Al", "4i", 0.178, 0, 0.9582], ["V", "4i", 0.3464, 0, 0.6144], ["O", "4i", 0.0853, 0, 0.1841], ["O", "4i", 0.2404, 0, 0.7108], ["O", "4i", 0.2951, 0, 0.2608], ["O", "8j", 0.0796, 0.3312, 0.2744], ["O", "8j", 0.0988, 0.1765, 0.8337], ["H", "4i", 0.1292, 0, 0.3813], ["H", "8j", 0.0988, 0.2444, 0.6844]], "relaxed_in": "r²SCAN", "starting_structure": "a guess, made by putting other elements into another crystal's structure, and relaxing or resizing it with learned potentials"}, "values": {"electron_mass_mₑ": 13, "electron_masses_by_direction_mₑ": {"at 28° from the normal to the ab plane": 9.9, "along b": 13, "at 11° from [10−1]": 18}, "electron_density_of_states_mass_mₑ": 13, "effective_density_of_conduction_states_at_300_K_per_cm3": 1.1e+21, "conduction_bottom_at": "zone-boundary point k = (0, 0, 0.5)", "distance_to_the_next_conduction_band_eV": 0.0, "hole_mass_mₑ": 3.3, "hole_masses_by_direction_mₑ": {"along b": 2.1, "at 4° from a": 2.6, "at 4° from the normal to the ab plane": 31}, "hole_density_of_states_mass_mₑ": 4.3, "effective_density_of_valence_states_at_300_K_per_cm3": 2.2e+20, "valence_top_at": "Γ", "distance_to_the_next_valence_band_eV": 0.05}, "ground_state": {"method": "r²SCAN", "program": "dft", "energy_above_hull_meV_per_atom": 0, "magnetic_order": "none"}, "notes_on_the_results": {"on_the_method": {"known_error": "We have no test on bands as narrow as its electrons' and holes', whose masses depend strongly on the functional, and whose real carriers often hop as small polarons."}}, "run_times": {"this_property": ["r²SCAN single point with band energies, 5 runs (26 atoms, 36 k-points): from 9 s (bands at 60 k-points) to 22 s (bands at 294 k-points) on 16 vCPUs (AMD EPYC), summing to 76 s.", "BoltzTraP2, band interpolation and Boltzmann transport (26 atoms, 9 bands, 419 irreducible k-points): 6 s on 4 vCPUs (Intel Xeon).", "Together these used 21 vCPU-minutes."]}}